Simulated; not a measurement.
{"step": "SiH2F* → SiH2* + F*", "face": "tetragonal WSi₂(112)", "method": "r²SCAN+rVV10 single points in two plane-wave PAW programs, our DFT code and VASP 6.6.1 (at 600 eV, mostly on its GW or hard potentials, with real-space projectors and from a rough start in RPBE), on a saddle and the minima on its two sides, as rev-vdW-DF2 made them from a learned potential's path. They share the slab of 84 atoms, the k-mesh and the smearing. Both values are without spin, so that they can be compared. rev-vdW-DF2 found no moment at the saddle, though r²SCAN may have a lower, magnetic state. The minima needn't be the lowest states of the reactants and products, and a star marks what is adsorbed. This tests the programs, and says nothing of the functional's own error.", "bonded": {"before": "Si to 1 Si", "top": "F to 1 Si; Si to 2 Si", "after": "F to 1 Si; Si to 2 Si"}, "top_above_the_minimum_before_it_eV": {"our DFT code": 0.046, "VASP": 0.048, "difference": "0.002 eV, of values near zero"}, "top_above_the_minimum_after_it_eV": {"our DFT code": 1.135, "VASP": 1.139, "difference": "0.004 eV, 0.4% of their mean size"}, "run_times": ["r²SCAN+rVV10 single point on a slab in our DFT code, with a search for lower electronic states, 3 runs (88 atoms): 131 to 153 s each on 16 vCPUs (AMD EPYC)."]}